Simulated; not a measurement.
{"material": "a (110) superlattice of perovskite SrTiO₃ and SrZrO₃, with 1 and 3 planes of cations in turn, stress-free", "wanted": "its energy against competing phases", "series": ["a (110) superlattice of perovskite SrTiO₃ and another oxide, with 1 and 3 planes of cations in turn, stress-free: that oxide changes", "a (110) superlattice of perovskite SrTiO₃ and SrZrO₃, stress-free: the number of planes of each changes", "a (hkl) superlattice of perovskite SrTiO₃ and SrZrO₃, with 1 and 3 planes of cations in turn, stress-free: the layers' plane changes"], "method": "Plane-wave PAW DFT in VASP 6.6.1 (a patched build, r10), at 0 K and without spin, in a neutral periodic cell, Sr₁₆Ti₄Zr₁₂O₄₈. It has a cutoff of 600 eV, mostly the GW potentials, a correction for Pulay stress, and 4 k-points, moved a quarter of a step off Γ. The learned potential PET-MAD searched for distortions from 34 shaken starts, and PBEsol relaxed its lowest 3 minima and went on from the lowest. Each functional relaxed the atoms and the lattice itself, and went on downhill wherever a vibration at Γ was unstable, alone or with a strain, whose stiffness was taken from the learned potential. So only distortions with this cell's period were tried. Each other phase has its own search and relaxations, in a cell and on a k-mesh of its own. HSE06's energies are for the r²SCAN+rVV10 structures, as PBEsol's on a fine k-mesh plus the hybrid's change from it on a coarse one.", "definitions": "A formula unit is that of the undoped host, SrTiO₃, with its share of any added or missing atoms. Energies have no zero-point or thermal part, and no surfaces. A cell's framework is the bonds of the cations on Ti's sites, up to 1.3 times each one's mean length. The cell counts as its phase while it keeps most of the ideal framework's bonds, gains few others, and keeps roughly its shape, so it may be tilted, distorted, or rebuilt around a dopant. Coordinations are Hoppe's effective ones. Other compounds of these elements, which weren't tried, may lie lower.", "known_errors": ["These energies have no check against measurements for such oxides.", "No superlattice has a check against measurements.", "In four cases, finer k-meshes moved these energies by up to 1.5 meV per formula unit (6% of that difference), and HSE06's by up to 4 meV (1% of that one).", "The learned potential slightly favours polar forms. Of the first 135 cells that were searched again from another seed, two ended lower, by 1 and 4 meV per formula unit. "], "a_formula_unit_could_split_into": {"perovskite SrTiO₃": 0.25, "perovskite SrZrO₃": 0.75}, "its energy over the compounds into which it could split, in meV per formula unit": {"r²SCAN+rVV10": 58.9, "PBEsol": 52.1, "LDA": 62.6, "HSE06": 49.4, "methods_agree_on_the_sign": "yes"}, "each_phase_in_r²SCAN+rVV10": {"perovskite": {"space_group": "P2_1", "a_b_c_A": [4.047, 4.046, 4.083], "volume_per_formula_unit_A3": 66.85, "mean_bond_A_and_coordination": {"Sr": [2.691, 8.5], "Ti": [1.94, 5.2], "Zr": [2.089, 6.0]}, "framework's_bonds": {"ideal": 96, "lost": 0, "new": 0}, "largest_shift_from_an_ideal_site_A": 0.48, "HSE06_gap_eV": 4.77}, "perovskite SrTiO₃": {"space_group": "Cc", "a_b_c_A": [3.899, 3.899, 3.894], "volume_per_formula_unit_A3": 59.2, "mean_bond_A_and_coordination": {"Sr": [2.743, 11.7], "Ti": [1.949, 5.9]}, "framework's_bonds": {"ideal": 24, "lost": 0, "new": 0}, "largest_shift_from_an_ideal_site_A": 0.13, "HSE06_gap_eV": 3.49}, "perovskite SrZrO₃": {"space_group": "Pnma", "a_b_c_A": [4.103, 4.103, 4.095], "volume_per_formula_unit_A3": 68.93, "mean_bond_A_and_coordination": {"Sr": [2.671, 7.8], "Zr": [2.097, 6.0]}, "framework's_bonds": {"ideal": 24, "lost": 0, "new": 0}, "largest_shift_from_an_ideal_site_A": 0.45, "HSE06_gap_eV": 5.35}}, "run_times": ["a search with the learned potential PET-MAD, 3 runs (20 to 80 atoms): 70 to 514 s each on 16 vCPUs (AMD EPYC).", "PBEsol relaxation in VASP, 4 runs (80 atoms): 1,199 to 1,492 s each on 32 vCPUs (AMD EPYC, Intel Xeon).", "PBEsol forces on displaced atoms in VASP, 16 runs (80 atoms): 2,319 to 8,422 s each on 32 vCPUs (AMD EPYC, Intel Xeon).", "r²SCAN+rVV10 relaxation in VASP (80 atoms): 4,790 s on 32 vCPUs (Intel Xeon).", "PBEsol permittivity and Born charges by perturbation theory in VASP, 2 runs (80 atoms): 7,965 to 15,297 s each on 32 vCPUs (AMD EPYC).", "r²SCAN+rVV10 forces on displaced atoms in VASP, 15 runs (80 atoms): 1,032 to 1,957 s each on 32 vCPUs (AMD EPYC, Intel Xeon).", "r²SCAN+rVV10 relaxation under constant forces in VASP (80 atoms): 3,115 s on 32 vCPUs (AMD EPYC).", "r²SCAN+rVV10 levels on a fine mesh in VASP (80 atoms): 1,959 s on 32 vCPUs (AMD EPYC).", "PBEsol relaxation under constant forces in VASP (80 atoms): 901 s on 32 vCPUs (AMD EPYC).", "PBEsol levels on a fine mesh in VASP, 2 runs (80 atoms): 1,526 to 1,710 s each on 32 vCPUs (AMD EPYC).", "LDA relaxation in VASP (80 atoms): 1,191 s on 32 vCPUs (Intel Xeon).", "LDA forces on displaced atoms in VASP, 7 runs (80 atoms): 888 to 2,453 s each on 32 vCPUs (AMD EPYC, Intel Xeon).", "LDA permittivity and Born charges by perturbation theory in VASP (80 atoms): 8,560 s on 32 vCPUs (Intel Xeon).", "LDA relaxation under constant forces in VASP (80 atoms): 1,042 s on 32 vCPUs (AMD EPYC).", "LDA levels on a fine mesh in VASP (80 atoms): 1,139 s on 32 vCPUs (Intel Xeon).", "HSE06 single point in VASP, 3 runs (20 to 80 atoms): 371 to 2,159 s each on 32 vCPUs (AMD EPYC).", "dielectric-dependent hybrid single point in VASP (80 atoms): 2,836 s on 32 vCPUs (AMD EPYC).", "PBEsol relaxation in VASP, 4 runs (20 atoms): 110 to 316 s each on 16 vCPUs (AMD EPYC).", "PBEsol forces on displaced atoms in VASP, 4 runs (20 atoms): 511 to 1,289 s each on 16 vCPUs (AMD EPYC, Intel Xeon).", "r²SCAN+rVV10 relaxation in VASP, 3 runs (20 atoms): 293 to 1,237 s each on 16 vCPUs (AMD EPYC).", "PBEsol permittivity and Born charges by perturbation theory in VASP, 2 runs (20 atoms): 721 to 1,308 s each on 16 vCPUs (AMD EPYC).", "r²SCAN+rVV10 forces on displaced atoms in VASP, 5 runs (20 atoms): 593 to 840 s each on 16 vCPUs (AMD EPYC, Intel Xeon).", "LDA relaxation in VASP, 2 runs (20 atoms): 265 to 856 s each on 16 vCPUs (AMD EPYC).", "LDA forces on displaced atoms in VASP, 4 runs (20 atoms): 135 to 689 s each on 16 vCPUs (AMD EPYC).", "PBEsol levels on a fine mesh in VASP, 2 runs (20 atoms): 176 to 223 s each on 16 vCPUs (AMD EPYC)."]}